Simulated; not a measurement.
{"formula": "Sr5P3F", "space_group": "P6_3/mcm", "property": "Bader charges", "method": {"name": "r²SCAN+rVV10, with Bader's analysis of the density", "program": "our DFT code", "known_error": "In our tests on over 100 crystals, our DFT code's and VASP's mean charges of an element differed by 0.01 e in the median, and by about 0.3 e at most, in perchlorates, where our DFT code's match a calculation with all the electrons."}, "notes": ["Sites are numbered by element in the order of the structure's list, and are given only where an element's atoms differ by 0.05 e or more.", "A Bader charge is not an oxidation state: in a salt it's usually smaller, and in an alloy it also counts how the atoms share the space.", "Our own script averages the atoms' charges, and gives any maximum of the density on a bond between two like atoms of a non-metal or metalloid to those atoms.", "The remaining notes are on the crystal's structure and ground state.", "The gap in r²SCAN+rVV10 is typically 20 to 30% too narrow, by our tests."], "structure": {"cell": {"a": 8.726, "c": 6.895}, "sites": [["Sr", "4d", "1/3", "2/3", 0], ["Sr", "6g", 0.2471, 0, 0.25], ["P", "6g", 0.6078, 0, 0.25], ["F", "2b", 0, 0, 0]], "relaxed_in": "r²SCAN+rVV10", "starting_structure": "a guess, made by putting other elements into another crystal's structure, and relaxing or resizing it with learned potentials"}, "values": {"mean_charges_e": {"Sr": 1.4, "P": -2.03, "F": -0.91}, "charges_of_unlike_sites_e": {"Sr1": 1.36, "Sr2": 1.43}, "mean_basin_volumes_Å3": {"Sr": 19.4, "P": 38.2, "F": 15.8}}, "ground_state": {"method": "r²SCAN+rVV10", "program": "our DFT code", "energy_above_hull_meV_per_atom": 0, "magnetic_order": "none"}, "run_times": {"this_property": ["Our DFT code, r²SCAN+rVV10 single point with Bader charges (18 atoms, 150 k-points): 12 s on 16 vCPUs (AMD EPYC)."]}}